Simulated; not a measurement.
{"formula": "Hf2V3Ga4", "space_group": "P2_1/c", "property": "orbital make-up of the electronic states", "method": {"name": "r²SCAN, with Löwdin's projections of the states", "program": "our DFT code", "known_error": "In our tests on 61 crystals, our DFT code and VASP agreed within 0.05 eV on a centre and 1 point on a share nine times in ten, but another choice of orbitals often changes a share by 10 to 60% of itself, and typically moves a centre by 0.1 eV, or by 0.3 for an early metal's d and 0.7 for a metal's p."}, "notes": ["Our DFT code projects the states on free atoms' orbitals, made orthogonal by Löwdin's method, and our own script averages over energy, so counts and shares are approximate.", "A shell's centre is the mean energy of the middle 80% of its filled states, over all its element's atoms, and its marks are the means around their 10% and 90% points. Its count includes its share of the bonds, so a formally empty shell has one too.", "Energies are from the Fermi level, and states are counted down to −17 eV. A shell may have gaps between its marks, so its centre is a mean and needn't be a level. Weight in a distant band can pull a mark far out, and the centre too.", "Densities of states are of both spins, and are converged to about 5%, except beside narrow peaks and in dips. Those at the Fermi level are averaged over about 0.1 eV, so beside a steep edge they take in its tail.", "The rest of the states lies in shells that aren't named, such as most elements' outer s, or in no orbital, as between the atoms. Most metals' empty p shells aren't projected on, so their neighbours' counts and shares take in part of that weight.", "These states are calculated without spin–orbit coupling, which would split Hf 5d.", "The remaining notes are on the crystal's structure and ground state.", "r²SCAN's large moments on V made several metals' volumes over 5% too large in our tests."], "caution": "The crystal's structure or ground state is in some doubt; see the notes after the results.", "structure": {"cell": {"a": 6.821, "b": 6.78, "c": 6.704, "beta": 110.15}, "sites": [["Hf", "4e", 0.3125, 0.1635, 0.438], ["V", "2a", 0, 0, 0], ["V", "4e", 0.2471, 0.681, 0.2541], ["Ga", "4e", 0.0125, 0.1315, 0.6339], ["Ga", "4e", 0.4184, 0.5374, 0.6398]], "relaxed_in": "r²SCAN", "starting_structure": "a guess, made by putting other elements into another crystal's structure, and relaxing or resizing it with learned potentials"}, "values": {"filled_shells": {"Hf 5d": {"electrons_per_atom": 3.1, "centre_eV": -2.13, "lower_mark_eV": -6.1, "upper_mark_eV": -0.5}, "V 3d": {"electrons_per_atom": 3.9, "centre_eV": -1.42, "lower_mark_eV": -3.8, "upper_mark_eV": -0.4}, "Ga 4s": {"electrons_per_atom": 1.1, "centre_eV": -6.92, "lower_mark_eV": -9.1, "upper_mark_eV": -3.6}, "Ga 4p": {"electrons_per_atom": 2.5, "centre_eV": -2.76, "lower_mark_eV": -6.6, "upper_mark_eV": -1.0}}, "states_at_the_fermi_level_per_eV_per_atom": 0.3, "mean_states_per_eV_per_atom_in_ranges_from_the_fermi_level": {"−1.5 to 0 eV": 0.89, "−0.3 to 0 eV": 0.34, "0 to 0.3 eV": 0.48, "0 to 1.5 eV": 0.6}, "shares_at_the_fermi_level_percent": {"V 3d": 54, "Hf 5d": 28, "Ga 4p": 14, "Ga 4s": 1, "the rest": 3}, "states_at_the_fermi_level_per_eV_per_atom_of_its_element": {"Hf 5d": 0.39, "V 3d": 0.49, "Ga 4s": 0.006, "Ga 4p": 0.094}}, "ground_state": {"method": "r²SCAN", "program": "our DFT code", "energy_above_hull_meV_per_atom": 0, "magnetic_order": "ferrimagnetic"}, "notes_on_the_results": {"notes": ["Within 1.5 eV of the Fermi level the density of states, per eV and atom and averaged over about 0.1 eV, is highest (1.26) at the lower end of that range. Within 1.5 eV of the Fermi level it is lowest (0.29) at −0.05 eV.", "The remaining notes are on the crystal's structure and ground state.", "Only some starts reach its moments, and DFT often gives such a metal moments that the real one lacks, so this one's may not be real."]}, "run_times": {"this_property": ["Our DFT code, r²SCAN single point with density of states (18 atoms, 6×6×6 k-mesh, 1,100-point k-mesh for the density of states, spin-polarised): 5.8 min on 16 vCPUs (AMD EPYC)."]}}